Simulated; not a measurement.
{"formula": "Co5AuS8", "space_group": "F-43m", "property": "magnetic ground state among collinear orders", "method": {"name": "r²SCAN", "program": "dft", "known_error": "On metals of V to Ni other than oxides and halides in our tests, it told rightly whether a magnet has a net moment or is an antiferromagnet in 82 of 96, made strong magnets' net moments 14% too large on average, and gave moments to 13 of 22 that have no magnetic order. Its competing phases and elements may have used one too. Put on one zero, their energies agreed within 0.13 meV per atom in nine of ten, but about one magnetic run in fifty ended in another state."}, "notes": ["The moments are spins alone, and a site's is that within a sphere whose radius is about 0.4 of its atom's shortest bond.", "A label such as Co1 counts that element's sites, in the structure's order.", "The values with spin–orbit coupling rest on a further run, with no atom moved and the spins started along c. All the others leave it out.", "The polarisation is averaged over about 0.1 eV.", "In our tests r²SCAN made most magnetic metals' net moments too large, a few by over half. A weak moment can be several times too large, and even a large one may not be real.", "Without a U, r²SCAN can turn an insulating sulfide or selenide with moments into a metal, as r²SCAN did GaV₄S₈ in our tests, though most such metals had no gap in HSE06 either."], "caution": "Some of these results are doubtful; see the notes after them.", "values": {"magnetic_order": "ferromagnetic", "kind_of_order_is_decided_in_this_method": true, "net_moment_μB_per_formula_unit": 2.0, "magnetisation_T": 0.11, "site_moments_μB": {"Au": -0.04, "Co1": 2.0}, "spin_polarisation_at_fermi_level_percent": 93, "whole_band_gap_of_the_insulating_spin_eV": 0.49, "with_spin_orbit": {"sizes_of_spin_moments_μB": {"Co": {"from": 0.02, "to": 1.99}}, "net_spin_moment_μB_per_formula_unit": 2.01}, "without_it_on_the_same_k_points": {"sizes_of_spin_moments_μB": {"Co": {"from": 0.02, "to": 1.99}}, "net_spin_moment_μB_per_formula_unit": 2.0}, "list_of_orders": [{"order": "parallel spins", "energy_meV_per_magnetic_atom": 0}, {"order": "spins opposed in 1/4 of the Co1–Co1 pairs at 6.76 Å", "energy_meV_per_magnetic_atom": 26}, {"order": "spins opposed in 2/3 of the Co1–Co1 pairs at 6.76 Å", "energy_meV_per_magnetic_atom": 41}, {"order": "spins opposed in half of the Co1–Co1 pairs at 6.76 Å", "energy_meV_per_magnetic_atom": 55}]}, "structure": {"cell": {"a": 9.559}, "sites": [["Au", "4a", 0, 0, 0], ["Co", "4c", 0.25, 0.25, 0.25], ["Co", "16e", 0.6257, 0.6257, 0.6257], ["S", "16e", 0.3865, 0.3865, 0.3865], ["S", "16e", 0.8572, 0.8572, 0.8572]], "relaxed_in": "r²SCAN", "starting_structure": "a guess, made by putting other elements into a known structure and scaling its cell"}, "ground_state": {"method": "r²SCAN", "program": "dft", "energy_above_hull_meV_per_atom": 40}, "notes_on_the_results": {"notes": ["By their coarse meshes of k-points, the list's energies can be several meV off.", "This is the lowest state found from 24 collinear starts. The list's distances and energies, per magnetic atom, are from rougher runs with fewer k-points, on the structure relaxed from parallel spins. With the full k-points, and relaxed only where that promised a gain, the best other state of short period lies 44 meV per magnetic atom higher. An order that turns over less often, as with two layers up and two down, lies closer to parallel spins, at +28 meV per magnetic atom with the full k-points, but isn't counted as the best other state. The list leaves out the state without moments, which lies at +796. The atoms that count as magnetic here are 1/5 of the Co.", "The Co ions lie on a symmetry axis and, by a rough count from the net moment, may have their d level partly filled. Uniform strains that split it led to no clearly lower state, but no run started from a Jahn–Teller distortion that alternates from ion to ion. So r²SCAN could have missed a gap that needs such a distortion, or an order of the orbitals or charges.", "It is a half-metal, with its gap in the minority spin. The polarisation's average reaches an edge of that gap, so the polarisation isn't a half-metal's 100% in the other spin, and the crystal may only be near one."]}}